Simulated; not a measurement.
{"series": "Diffusion of F along grain boundaries of Mo (bcc)", "what_changes": "the boundary", "about": "These values are gathered from the members' own records, and the series may have further members that aren't given here. A pair of members is compared in the methods that have both. The methods disagree on it if two put it in opposite orders, each by more than any stated margin, and it's otherwise too close to tell if one is within that margin. Signs are counted likewise. A percentage is null where the mean size is within the margin. Agreement between methods doesn't show that they're right.", "quantities": [{"quantity": "activation energy in the easiest direction, in eV", "methods_and_checks": ["r²SCAN forms and saddles in the DFT code, from a learned potential's search, with the other methods as single points on those structures, scaled to their own lattices. They're at 0 K, with one defect in a small periodic cell. Each activation energy counts from the lowest state in its own cell, so a boundary that binds the mover can have a higher one than the crystal and still carry more. H, B, C, N and O were made to travel only as interstitials. This sort missed its lab check, of activation energies in metals. Differences between guests in one metal were off by 0.41 eV, or 148% of their measured size. Differences between metals' self-diffusion were off by 0.50 eV, or 54% of their measured size. Most guests' measurements are of the triple product, which includes segregation, and were compared with the route's top over the guest in the perfect crystal. The median of three of our higher-energy boundaries stood for a polycrystal. Each was taken in its easiest direction, though a real polycrystal needs the harder ones too."], "members": [{"member": "Σ3 (112)[1-10] symmetric tilt boundary", "r²SCAN": 0.86, "PBEsol": 0.84, "RPBE": 0.81}, {"member": "Σ3 (110) twist boundary", "r²SCAN": 0.62, "PBEsol": 0.64, "RPBE": 0.7}, {"member": "Σ5 (310)[001] symmetric tilt boundary", "r²SCAN": 0.74, "PBEsol": 0.76, "RPBE": 0.68}, {"member": "Σ13 (431)[-111] symmetric tilt boundary", "r²SCAN": 0.7, "PBEsol": 0.65, "RPBE": 0.62}, {"member": "Σ11 (332)[1-10] symmetric tilt boundary", "r²SCAN": 1.02, "PBEsol": 0.94, "RPBE": 0.86}, {"member": "Σ13 (510)[001] symmetric tilt boundary", "r²SCAN": 0.51, "PBEsol": 0.48, "RPBE": 0.54}, {"member": "Σ7 (321)[-111] symmetric tilt boundary", "r²SCAN": 0.46, "PBEsol": 0.46, "RPBE": 0.41}, {"member": "Σ3 (111)[1-10] symmetric tilt boundary", "r²SCAN": 0.81, "PBEsol": 0.88, "RPBE": 0.67}, {"member": "Σ11 (113)[1-10] symmetric tilt boundary", "r²SCAN": 0.35, "PBEsol": 0.38, "RPBE": 0.32}, {"member": "Σ17 (530)[001] symmetric tilt boundary", "r²SCAN": 0.8, "PBEsol": 0.78, "RPBE": 0.75}, {"member": "Σ9 (114)[1-10] symmetric tilt boundary", "r²SCAN": 0.8, "PBEsol": 0.77, "RPBE": 0.76}, {"member": "Σ19 (116)[1-10] symmetric tilt boundary", "note": "For F in place of Mo, with one Mo vacancy, at the boundary: in this narrow cell it can travel through its periodic image, by a closed row of displaced atoms or by leaving a part of itself behind, which is no lone defect's route. Such forms, and the hops whose proposed paths do so, were set aside. ", "r²SCAN": 0.59, "PBEsol": 0.66, "RPBE": 0.63}, {"member": "Σ5 (210)[001] symmetric tilt boundary", "r²SCAN": 0.56, "PBEsol": 0.53, "RPBE": 0.56}, {"member": "Σ9 (221)[1-10] symmetric tilt boundary", "r²SCAN": 1.45, "PBEsol": 1.54, "RPBE": 1.42}, {"member": "Σ5 (001) twist boundary", "r²SCAN": 0.7, "PBEsol": 0.63, "RPBE": 0.61}], "agreement": {"margin": 0.05, "all methods": {"on_each_member's_sign": {"agree": 15, "disagree": 0}, "on_each_pair's_order": {"agree": 78, "disagree": 4, "too_close_to_tell": 23}}, "PBEsol against r²SCAN": {"on_each_member's_sign": {"agree": 15, "disagree": 0}, "on_each_pair's_order": {"agree": 88, "disagree": 0, "too_close_to_tell": 17}, "mean_difference": -0.002, "mean_absolute_difference_as_percent_of_the_mean_size": 5.7, "mean_absolute_difference_in_changes_between_members_as_percent_of_their_mean_size": 21.2}, "RPBE against r²SCAN": {"on_each_member's_sign": {"agree": 15, "disagree": 0}, "on_each_pair's_order": {"agree": 80, "disagree": 2, "too_close_to_tell": 23}, "mean_difference": -0.042, "mean_absolute_difference_as_percent_of_the_mean_size": 8.5, "mean_absolute_difference_in_changes_between_members_as_percent_of_their_mean_size": 25.7}}}, {"quantity": "segregation energy of the lowest state, in eV (negative where it's bound)", "methods_and_checks": ["r²SCAN forms and saddles in the DFT code, from a learned potential's search, with the other methods as single points on those structures, scaled to their own lattices. They're at 0 K, with one defect in a small periodic cell. Each activation energy counts from the lowest state in its own cell, so a boundary that binds the mover can have a higher one than the crystal and still carry more. H, B, C, N and O were made to travel only as interstitials. This sort missed its lab check, of activation energies in metals. Differences between guests in one metal were off by 0.41 eV, or 148% of their measured size. Differences between metals' self-diffusion were off by 0.50 eV, or 54% of their measured size. Most guests' measurements are of the triple product, which includes segregation, and were compared with the route's top over the guest in the perfect crystal. The median of three of our higher-energy boundaries stood for a polycrystal. Each was taken in its easiest direction, though a real polycrystal needs the harder ones too."], "members": [{"member": "Σ3 (112)[1-10] symmetric tilt boundary", "r²SCAN": -0.98, "PBEsol": -0.82, "RPBE": -0.71}, {"member": "Σ3 (110) twist boundary", "r²SCAN": -0.83, "PBEsol": -0.69, "RPBE": -0.69}, {"member": "Σ5 (310)[001] symmetric tilt boundary", "r²SCAN": -2.37, "PBEsol": -2.3, "RPBE": -2.1}, {"member": "Σ13 (431)[-111] symmetric tilt boundary", "r²SCAN": -2.41, "PBEsol": -2.28, "RPBE": -2.11}, {"member": "Σ11 (332)[1-10] symmetric tilt boundary", "r²SCAN": -2.44, "PBEsol": -2.29, "RPBE": -2.09}, {"member": "Σ13 (510)[001] symmetric tilt boundary", "r²SCAN": -2.95, "PBEsol": -2.82, "RPBE": -2.71}, {"member": "Σ7 (321)[-111] symmetric tilt boundary", "r²SCAN": -2.69, "PBEsol": -2.57, "RPBE": -2.4}, {"member": "Σ3 (111)[1-10] symmetric tilt boundary", "r²SCAN": -2.43, "PBEsol": -2.26, "RPBE": -2.07}, {"member": "Σ11 (113)[1-10] symmetric tilt boundary", "r²SCAN": -2.74, "PBEsol": -2.6, "RPBE": -2.47}, {"member": "Σ17 (530)[001] symmetric tilt boundary", "r²SCAN": -2.38, "PBEsol": -2.21, "RPBE": -2.14}, {"member": "Σ9 (114)[1-10] symmetric tilt boundary", "r²SCAN": -2.78, "PBEsol": -2.67, "RPBE": -2.52}, {"member": "Σ19 (116)[1-10] symmetric tilt boundary", "note": "For F in place of Mo, with one Mo vacancy, at the boundary: in this narrow cell it can travel through its periodic image, by a closed row of displaced atoms or by leaving a part of itself behind, which is no lone defect's route. Such forms, and the hops whose proposed paths do so, were set aside. ", "r²SCAN": -3.15, "PBEsol": -3.07, "RPBE": -2.91}, {"member": "Σ5 (210)[001] symmetric tilt boundary", "r²SCAN": -2.68, "PBEsol": -2.52, "RPBE": -2.46}, {"member": "Σ9 (221)[1-10] symmetric tilt boundary", "r²SCAN": -2.93, "PBEsol": -2.8, "RPBE": -2.63}, {"member": "Σ5 (001) twist boundary", "r²SCAN": -2.46, "PBEsol": -2.28, "RPBE": -2.14}], "agreement": {"margin": 0.05, "all methods": {"on_each_member's_sign": {"agree": 15, "disagree": 0}, "on_each_pair's_order": {"agree": 84, "disagree": 0, "too_close_to_tell": 21}}, "PBEsol against r²SCAN": {"on_each_member's_sign": {"agree": 15, "disagree": 0}, "on_each_pair's_order": {"agree": 88, "disagree": 0, "too_close_to_tell": 17}, "mean_difference": 0.136, "mean_absolute_difference_as_percent_of_the_mean_size": 5.6, "mean_absolute_difference_in_changes_between_members_as_percent_of_their_mean_size": 5.6}, "RPBE against r²SCAN": {"on_each_member's_sign": {"agree": 15, "disagree": 0}, "on_each_pair's_order": {"agree": 84, "disagree": 0, "too_close_to_tell": 21}, "mean_difference": 0.271, "mean_absolute_difference_as_percent_of_the_mean_size": 11.2, "mean_absolute_difference_in_changes_between_members_as_percent_of_their_mean_size": 9.4}}}, {"quantity": "activation energy in the easiest direction less the perfect crystal's, in eV", "methods_and_checks": ["r²SCAN forms and saddles in the DFT code, from a learned potential's search, with the other methods as single points on those structures, scaled to their own lattices. They're at 0 K, with one defect in a small periodic cell. Each activation energy counts from the lowest state in its own cell, so a boundary that binds the mover can have a higher one than the crystal and still carry more. H, B, C, N and O were made to travel only as interstitials. This sort missed its lab check, of activation energies in metals. Differences between guests in one metal were off by 0.41 eV, or 148% of their measured size. Differences between metals' self-diffusion were off by 0.50 eV, or 54% of their measured size. Most guests' measurements are of the triple product, which includes segregation, and were compared with the route's top over the guest in the perfect crystal. The median of three of our higher-energy boundaries stood for a polycrystal. Each was taken in its easiest direction, though a real polycrystal needs the harder ones too."], "members": [{"member": "Σ3 (112)[1-10] symmetric tilt boundary", "r²SCAN": 0.29, "PBEsol": 0.19, "RPBE": 0.1}, {"member": "Σ3 (110) twist boundary", "r²SCAN": 0.05, "PBEsol": -0.02, "RPBE": -0.01}, {"member": "Σ5 (310)[001] symmetric tilt boundary", "r²SCAN": 0.17, "PBEsol": 0.1, "RPBE": -0.03}, {"member": "Σ13 (431)[-111] symmetric tilt boundary", "r²SCAN": 0.13, "PBEsol": 0.0, "RPBE": -0.09}, {"member": "Σ11 (332)[1-10] symmetric tilt boundary", "r²SCAN": 0.45, "PBEsol": 0.29, "RPBE": 0.15}, {"member": "Σ13 (510)[001] symmetric tilt boundary", "r²SCAN": -0.06, "PBEsol": -0.17, "RPBE": -0.17}, {"member": "Σ7 (321)[-111] symmetric tilt boundary", "r²SCAN": -0.11, "PBEsol": -0.19, "RPBE": -0.3}, {"member": "Σ3 (111)[1-10] symmetric tilt boundary", "r²SCAN": 0.24, "PBEsol": 0.23, "RPBE": -0.04}, {"member": "Σ11 (113)[1-10] symmetric tilt boundary", "r²SCAN": -0.22, "PBEsol": -0.27, "RPBE": -0.39}, {"member": "Σ17 (530)[001] symmetric tilt boundary", "r²SCAN": 0.23, "PBEsol": 0.13, "RPBE": 0.04}, {"member": "Σ9 (114)[1-10] symmetric tilt boundary", "r²SCAN": 0.23, "PBEsol": 0.12, "RPBE": 0.05}, {"member": "Σ19 (116)[1-10] symmetric tilt boundary", "note": "For F in place of Mo, with one Mo vacancy, at the boundary: in this narrow cell it can travel through its periodic image, by a closed row of displaced atoms or by leaving a part of itself behind, which is no lone defect's route. Such forms, and the hops whose proposed paths do so, were set aside. ", "r²SCAN": 0.03, "PBEsol": 0.01, "RPBE": -0.08}, {"member": "Σ5 (210)[001] symmetric tilt boundary", "r²SCAN": -0.01, "PBEsol": -0.12, "RPBE": -0.15}, {"member": "Σ9 (221)[1-10] symmetric tilt boundary", "r²SCAN": 0.88, "PBEsol": 0.88, "RPBE": 0.71}, {"member": "Σ5 (001) twist boundary", "r²SCAN": 0.13, "PBEsol": -0.02, "RPBE": -0.1}], "agreement": {"margin": 0.05, "all methods": {"on_each_member's_sign": {"agree": 6, "disagree": 2, "too_close_to_tell": 7}, "on_each_pair's_order": {"agree": 78, "disagree": 4, "too_close_to_tell": 23}}, "PBEsol against r²SCAN": {"on_each_member's_sign": {"agree": 10, "disagree": 0, "too_close_to_tell": 5}, "on_each_pair's_order": {"agree": 88, "disagree": 0, "too_close_to_tell": 17}, "mean_difference": -0.0847, "mean_absolute_difference_as_percent_of_the_mean_size": 39.3, "mean_absolute_difference_in_changes_between_members_as_percent_of_their_mean_size": 20.1}, "RPBE against r²SCAN": {"on_each_member's_sign": {"agree": 6, "disagree": 2, "too_close_to_tell": 7}, "on_each_pair's_order": {"agree": 80, "disagree": 2, "too_close_to_tell": 23}, "mean_difference": -0.183, "mean_absolute_difference_as_percent_of_the_mean_size": 84.8, "mean_absolute_difference_in_changes_between_members_as_percent_of_their_mean_size": 25.4}}}, {"quantity": "activation energy of that mover's dilute flux in the easiest direction less the perfect crystal's, in eV (with the segregation energy counted)", "methods_and_checks": ["r²SCAN forms and saddles in the DFT code, from a learned potential's search, with the other methods as single points on those structures, scaled to their own lattices. They're at 0 K, with one defect in a small periodic cell. Each activation energy counts from the lowest state in its own cell, so a boundary that binds the mover can have a higher one than the crystal and still carry more. H, B, C, N and O were made to travel only as interstitials. This sort missed its lab check, of activation energies in metals. Differences between guests in one metal were off by 0.41 eV, or 148% of their measured size. Differences between metals' self-diffusion were off by 0.50 eV, or 54% of their measured size. Most guests' measurements are of the triple product, which includes segregation, and were compared with the route's top over the guest in the perfect crystal. The median of three of our higher-energy boundaries stood for a polycrystal. Each was taken in its easiest direction, though a real polycrystal needs the harder ones too."], "members": [{"member": "Σ3 (112)[1-10] symmetric tilt boundary", "r²SCAN": -0.69, "PBEsol": -0.63, "RPBE": -0.62}, {"member": "Σ3 (110) twist boundary", "r²SCAN": -0.78, "PBEsol": -0.71, "RPBE": -0.7}, {"member": "Σ5 (310)[001] symmetric tilt boundary", "r²SCAN": -2.2, "PBEsol": -2.2, "RPBE": -2.14}, {"member": "Σ13 (431)[-111] symmetric tilt boundary", "r²SCAN": -2.29, "PBEsol": -2.28, "RPBE": -2.2}, {"member": "Σ11 (332)[1-10] symmetric tilt boundary", "r²SCAN": -1.99, "PBEsol": -2.0, "RPBE": -1.95}, {"member": "Σ13 (510)[001] symmetric tilt boundary", "r²SCAN": -3.01, "PBEsol": -2.98, "RPBE": -2.88}, {"member": "Σ7 (321)[-111] symmetric tilt boundary", "r²SCAN": -2.8, "PBEsol": -2.76, "RPBE": -2.7}, {"member": "Σ3 (111)[1-10] symmetric tilt boundary", "r²SCAN": -2.19, "PBEsol": -2.03, "RPBE": -2.11}, {"member": "Σ11 (113)[1-10] symmetric tilt boundary", "r²SCAN": -2.96, "PBEsol": -2.88, "RPBE": -2.86}, {"member": "Σ17 (530)[001] symmetric tilt boundary", "r²SCAN": -2.14, "PBEsol": -2.08, "RPBE": -2.11}, {"member": "Σ9 (114)[1-10] symmetric tilt boundary", "r²SCAN": -2.55, "PBEsol": -2.55, "RPBE": -2.47}, {"member": "Σ19 (116)[1-10] symmetric tilt boundary", "note": "For F in place of Mo, with one Mo vacancy, at the boundary: in this narrow cell it can travel through its periodic image, by a closed row of displaced atoms or by leaving a part of itself behind, which is no lone defect's route. Such forms, and the hops whose proposed paths do so, were set aside. ", "r²SCAN": -3.12, "PBEsol": -3.07, "RPBE": -2.98}, {"member": "Σ5 (210)[001] symmetric tilt boundary", "r²SCAN": -2.69, "PBEsol": -2.64, "RPBE": -2.61}, {"member": "Σ9 (221)[1-10] symmetric tilt boundary", "r²SCAN": -2.05, "PBEsol": -1.91, "RPBE": -1.92}, {"member": "Σ5 (001) twist boundary", "r²SCAN": -2.33, "PBEsol": -2.3, "RPBE": -2.25}], "agreement": {"margin": 0.05, "all methods": {"on_each_member's_sign": {"agree": 15, "disagree": 0}, "on_each_pair's_order": {"agree": 98, "disagree": 1, "too_close_to_tell": 6}}, "PBEsol against r²SCAN": {"on_each_member's_sign": {"agree": 15, "disagree": 0}, "on_each_pair's_order": {"agree": 99, "disagree": 1, "too_close_to_tell": 5}, "mean_difference": 0.0513, "mean_absolute_difference_as_percent_of_the_mean_size": 2.3, "mean_absolute_difference_in_changes_between_members_as_percent_of_their_mean_size": 6.9}, "RPBE against r²SCAN": {"on_each_member's_sign": {"agree": 15, "disagree": 0}, "on_each_pair's_order": {"agree": 99, "disagree": 0, "too_close_to_tell": 6}, "mean_difference": 0.086, "mean_absolute_difference_as_percent_of_the_mean_size": 3.8, "mean_absolute_difference_in_changes_between_members_as_percent_of_their_mean_size": 4.6}}}]}